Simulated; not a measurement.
{"formula": "CsNaHgTe2", "space_group": "I-4m2", "property": "effective masses", "method": {"name": "r²SCAN+rVV10 without spin–orbit coupling or phonons, as the bare bands' conductivity masses, averaged over each edge's carriers at 300 K", "program": "The DFT code and BoltzTraP2 26.3.1", "known_error": "In our tests against HSE06 with spin–orbit coupling, r²SCAN's mean masses were 8% off for the electrons of 12 semiconductors and 13% off for the holes of nine, which were mostly too light."}, "notes": ["A carrier's mass is the harmonic mean over directions.", "The distance to the next band is the least at one k-point, among the states within 0.1 eV of the edge.", "Spin–orbit coupling on its heavy atoms can change the masses markedly.", "The remaining notes are on the crystal's structure and ground state.", "Without spin–orbit coupling, a narrow gap in r²SCAN+rVV10 of a compound of Sb, Te, Hg or Tl can be too wide as well as too narrow.", "With spin–orbit coupling a gap in r²SCAN+rVV10 is usually too narrow, so it needn't be nearer the real one than the gap without."], "values": {"electron_mass_mₑ": 0.15, "electron_masses_by_direction_mₑ": {"in the ab plane": 0.18, "along c": 0.12}, "electron_density_of_states_mass_mₑ": 0.15, "effective_density_of_conduction_states_at_300_K_per_cm3": 1.4e+18, "conduction_bottom_at": "Γ", "distance_to_the_next_conduction_band_eV": 2.17, "hole_mass_mₑ": 0.46, "hole_masses_by_direction_mₑ": {"in the ab plane": 2.0, "along c": 0.18}, "hole_density_of_states_mass_mₑ": 0.85, "effective_density_of_valence_states_at_300_K_per_cm3": 1.9e+19, "valence_top_at": "Γ", "distance_to_the_next_valence_band_eV": 0.14}, "structure": {"cell": {"a": 4.761, "c": 15.556}, "sites": [["Cs", "2a", 0, 0, 0], ["Na", "2c", 0, 0.5, 0.25], ["Hg", "2d", 0, 0.5, 0.75], ["Te", "4e", 0, 0, 0.3633]], "relaxed_in": "r²SCAN+rVV10", "starting_structure": "a guess, made by putting other elements into a known structure and scaling its cell"}, "ground_state": {"method": "r²SCAN+rVV10", "program": "dft", "energy_above_hull_meV_per_atom": 0, "magnetic_order": "none"}, "run_times": {"this_property": ["r²SCAN+rVV10 single point with band energies, 3 runs (5 atoms, 147 k-points): from 13 s (bands at 38 k-points) to 23 s (bands at 121 k-points) on 4 vCPUs, summing to 53 s.", "r²SCAN+rVV10 single point with band energies, 3 runs (5 atoms, 147 k-points): from 9 s (bands at 166 k-points) to 11 s (bands at 320 k-points) on 16 vCPUs (AMD EPYC), summing to 29 s.", "BoltzTraP2, band interpolation and Boltzmann transport (5 atoms, 4 bands, 452 irreducible k-points): 13 s on 4 vCPUs (AMD EPYC).", "Together these used 12 vCPU-minutes."]}}